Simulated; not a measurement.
{"formula": "SrRhAl9", "space_group": "P6_3/mmc", "property": "plasma frequency and Fermi velocity", "method": {"name": "r²SCAN", "program": "The DFT code and BoltzTraP2 26.3.1", "known_error": "In our tests on 28 metals, its plasma frequencies missed the measured ones by 13% in the median and were mostly too high, most of all in the magnets Fe and FeSn, at 1.7 and 2.6 times the measured."}, "notes": ["BoltzTraP2 interpolated the bands from 1938 irreducible k-points. The sums over the Fermi surface are at 300 K, without spin–orbit coupling. The plasma frequency is Drude's, unscreened. All electrons are taken to have one mean free path λ, which isn't calculated. Correlations that make electrons heavier are left out."], "values": {"plasma_frequency_eV": 3.98, "rms_fermi_velocity_1e5_m_per_s": 5.48, "resistivity_times_mean_free_path_1e-16_ohm_m2": 19.2, "lowest_plasma_frequency_eV": 3.97, "highest_plasma_frequency_eV": 4.0, "resistivity_times_mean_free_path_along_best_axis_1e-16_ohm_m2": 19.0, "resistivity_times_mean_free_path_along_worst_axis_1e-16_ohm_m2": 19.5}, "structure": {"cell": {"a": 7.553, "c": 8.232}, "sites": [["Sr", "2b", 0, 0, 0.25], ["Rh", "2c", "1/3", "2/3", 0.25], ["Al", "6h", 0.5264, 0.0528, 0.25], ["Al", "12k", 0.2091, 0.4182, 0.0123]], "relaxed_in": "r²SCAN", "starting_structure": "a guess, made by putting other elements into another crystal's structure, and relaxing or resizing it with learned potentials"}, "ground_state": {"method": "r²SCAN", "program": "dft", "energy_above_hull_meV_per_atom": 4, "magnetic_order": "none"}, "notes_on_the_results": {"notes": ["The plasma frequency is 3.97 eV in the ab plane and 4.00 along c, with a root mean square of 3.98. On their own k-mesh, these sums have 0.37 states per eV and atom at the Fermi level.", "The resistivity times λ is 19.0 × 10⁻¹⁶ Ω m² in the ab plane and 19.5 along c, with a harmonic mean of 19.2."]}, "run_times": {"this_property": ["r²SCAN single point with band energies, 12 runs (22 atoms, 135 k-points): from 11 s (bands at 28 k-points) to 58 s (bands at 969 k-points) on 16 vCPUs (AMD EPYC), summing to 5.5 min.", "BoltzTraP2, band interpolation and Boltzmann transport, 6 runs (22 atoms, 10 bands): from 5 s (28 irreducible k-points) to 39 s (1,938 irreducible k-points) on 4 vCPUs (Intel Xeon), summing to 75 s.", "Together these used 93 vCPU-minutes."]}}